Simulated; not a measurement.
{"series": "Selective deposition: SiH₃(NSi₂H₆) [trisilylamine] on a layer of aniline on each surface", "what_changes": "the surface", "about": "These values are gathered from the members' own records, and the series may have further members that aren't given here. A pair of members is compared in the methods that have both. The methods disagree on it if two put it in opposite orders, each by more than any stated margin, and it's otherwise too close to tell if one is within that margin. Signs are counted likewise. A percentage is null where the mean size is within the margin. Agreement between methods doesn't show that they're right.", "quantities": [{"quantity": "the whole precursor's adsorption energy on the full layer, in eV", "methods_and_checks": ["Plane-wave PAW DFT on slabs in the DFT code. Learned potentials proposed the structures, r²SCAN+rVV10 converged them, and any other method is a single point on those. Energies have no zero-point terms. Each member has the fastest of its searched reactions, by transition-state theory at 250 °C and 10 Pa, so the sort can change along the series. A product can fall back until its by-product leaves, or until a further step uses it up, which is assumed to take a second. An H atom that splits off an arriving molecule on a metal is assumed not to return. The layer is one packing in a small periodic cell, on an ideal slab, and a missing molecule repeats in every cell. A real layer has a range of gaps, and boundaries and dirt, and can spread aside to make room. A co-reactant can also change it, as by hydrolysing a silane's remaining ligands. So these numbers don't say whether a real film grows. No barrier in a layer has been checked against a measurement. Forty cases on layers were searched again, from another seed and with twice the effort. In r²SCAN+rVV10, 76 bound states moved by 0.06 eV on average (5% of the binding), and three were lower by 0.2 to 0.9 eV. 126 reactions' tops moved by 0.15 eV (13% of their mean distance from the gas's level): 12 were lower by 0.2 to 1.3 eV, and 14 higher by 0.2 to 1.0. So the fastest rate at 250 °C moved over a hundredfold on 17 of 75 faces. Both searches share their potentials and their rules for sites, and can miss the same path. These are calculated steps on ideal slabs, and no forecast of whether or where a film grows, even where the methods agree. A rule that we built on such steps called 22 of 50 published cases of selective deposition rightly (44%), where always saying “no selectivity” gets 25."], "members": [{"member": "bare TiN(100)", "r²SCAN+rVV10": -0.34, "rev-vdW-DF2": -0.31, "optB88-vdW": -0.47}]}, {"quantity": "the energy of the fastest reaction's top on the full layer, from the reactants, in eV", "methods_and_checks": ["Plane-wave PAW DFT on slabs in the DFT code. Learned potentials proposed the structures, r²SCAN+rVV10 converged them, and any other method is a single point on those. Energies have no zero-point terms. Each member has the fastest of its searched reactions, by transition-state theory at 250 °C and 10 Pa, so the sort can change along the series. A product can fall back until its by-product leaves, or until a further step uses it up, which is assumed to take a second. An H atom that splits off an arriving molecule on a metal is assumed not to return. The layer is one packing in a small periodic cell, on an ideal slab, and a missing molecule repeats in every cell. A real layer has a range of gaps, and boundaries and dirt, and can spread aside to make room. A co-reactant can also change it, as by hydrolysing a silane's remaining ligands. So these numbers don't say whether a real film grows. No barrier in a layer has been checked against a measurement. Forty cases on layers were searched again, from another seed and with twice the effort. In r²SCAN+rVV10, 76 bound states moved by 0.06 eV on average (5% of the binding), and three were lower by 0.2 to 0.9 eV. 126 reactions' tops moved by 0.15 eV (13% of their mean distance from the gas's level): 12 were lower by 0.2 to 1.3 eV, and 14 higher by 0.2 to 1.0. So the fastest rate at 250 °C moved over a hundredfold on 17 of 75 faces. Both searches share their potentials and their rules for sites, and can miss the same path. These are calculated steps on ideal slabs, and no forecast of whether or where a film grows, even where the methods agree. A rule that we built on such steps called 22 of 50 published cases of selective deposition rightly (44%), where always saying “no selectivity” gets 25."], "members": [{"member": "bare TiN(100)", "note": "SiH₃(NSi₂H₆) → SiH₂(NSi₂H₆)* + H*.", "r²SCAN+rVV10": 1.33, "rev-vdW-DF2": 1.58, "optB88-vdW": 1.5}]}, {"quantity": "the whole precursor's adsorption energy on the layer with one molecule missing, in eV", "methods_and_checks": ["Plane-wave PAW DFT on slabs in the DFT code. Learned potentials proposed the structures, r²SCAN+rVV10 converged them, and any other method is a single point on those. Energies have no zero-point terms. Each member has the fastest of its searched reactions, by transition-state theory at 250 °C and 10 Pa, so the sort can change along the series. A product can fall back until its by-product leaves, or until a further step uses it up, which is assumed to take a second. An H atom that splits off an arriving molecule on a metal is assumed not to return. The layer is one packing in a small periodic cell, on an ideal slab, and a missing molecule repeats in every cell. A real layer has a range of gaps, and boundaries and dirt, and can spread aside to make room. A co-reactant can also change it, as by hydrolysing a silane's remaining ligands. So these numbers don't say whether a real film grows. No barrier in a layer has been checked against a measurement. Forty cases on layers were searched again, from another seed and with twice the effort. In r²SCAN+rVV10, 76 bound states moved by 0.06 eV on average (5% of the binding), and three were lower by 0.2 to 0.9 eV. 126 reactions' tops moved by 0.15 eV (13% of their mean distance from the gas's level): 12 were lower by 0.2 to 1.3 eV, and 14 higher by 0.2 to 1.0. So the fastest rate at 250 °C moved over a hundredfold on 17 of 75 faces. Both searches share their potentials and their rules for sites, and can miss the same path. These are calculated steps on ideal slabs, and no forecast of whether or where a film grows, even where the methods agree. A rule that we built on such steps called 22 of 50 published cases of selective deposition rightly (44%), where always saying “no selectivity” gets 25."], "members": [{"member": "bare TiN(100)", "r²SCAN+rVV10": -1.21, "rev-vdW-DF2": -1.02, "optB88-vdW": -1.13}]}, {"quantity": "the energy of the fastest reaction's top on the layer with one molecule missing, from the reactants, in eV", "methods_and_checks": ["Plane-wave PAW DFT on slabs in the DFT code. Learned potentials proposed the structures, r²SCAN+rVV10 converged them, and any other method is a single point on those. Energies have no zero-point terms. Each member has the fastest of its searched reactions, by transition-state theory at 250 °C and 10 Pa, so the sort can change along the series. A product can fall back until its by-product leaves, or until a further step uses it up, which is assumed to take a second. An H atom that splits off an arriving molecule on a metal is assumed not to return. The layer is one packing in a small periodic cell, on an ideal slab, and a missing molecule repeats in every cell. A real layer has a range of gaps, and boundaries and dirt, and can spread aside to make room. A co-reactant can also change it, as by hydrolysing a silane's remaining ligands. So these numbers don't say whether a real film grows. No barrier in a layer has been checked against a measurement. Forty cases on layers were searched again, from another seed and with twice the effort. In r²SCAN+rVV10, 76 bound states moved by 0.06 eV on average (5% of the binding), and three were lower by 0.2 to 0.9 eV. 126 reactions' tops moved by 0.15 eV (13% of their mean distance from the gas's level): 12 were lower by 0.2 to 1.3 eV, and 14 higher by 0.2 to 1.0. So the fastest rate at 250 °C moved over a hundredfold on 17 of 75 faces. Both searches share their potentials and their rules for sites, and can miss the same path. These are calculated steps on ideal slabs, and no forecast of whether or where a film grows, even where the methods agree. A rule that we built on such steps called 22 of 50 published cases of selective deposition rightly (44%), where always saying “no selectivity” gets 25."], "members": [{"member": "bare TiN(100)", "note": "SiH₃(NSi₂H₆) → SiH₃* + NSi₂H₆*. Its top is a constrained structure, and no saddle.", "r²SCAN+rVV10": -0.52, "rev-vdW-DF2": -0.36, "optB88-vdW": -0.57}]}]}